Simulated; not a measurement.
{"material": "R3c ZnSnO₃(11-20) on F-43m GaN(110)", "family": "junctions of semiconductors and insulators", "design": {"substrate": "GaN F-43m", "film": "ZnSnO3", "fit": 1}, "method": "One abrupt interface between two stoichiometric slabs in vacuum, at 0 K, with the film strained to the substrate. Indices are on the axes of each space group's standard setting. Each crystal was relaxed beforehand in r²SCAN+rVV10 in VASP. The learned potential PET-MAD ranked its faces and endings, and with D3 chose the arrangement, and but for magnetic metals and some other magnets set the film's thinning and inner displacements and each slab's far face, which DFT holds as they are. r²SCAN+rVV10 in our DFT code (PAW, 480 eV, dipole correction) relaxed up to 6 Å on each side of the interface, and the same atoms of each slab alone, for up to three pairs of endings. The values are those of the pair with the highest work of separation less the cost of its two cuts, which is the potential's less what the bare slabs gain in DFT. Band edges are those of the unstrained bulk crystals in HSE06, plus any spin–orbit shift from r²SCAN in VASP, lined up by the atoms' potentials in each slab's middle, and followed to the interface along any field there.", "check_against_measurements": {"summary": "The valence offsets were compared with published measurements on 103 pairs, whatever face was measured, and the conduction offsets on 40, many of them derived from measured gaps. They were 0.91 and 0.93 eV off (root mean square). Half of the valence offsets were within 0.38 eV, but 19 missed by over 1 eV, and the worst by 3.9 eV. Sorted afterwards, those with a face that is said to be made neutral by a partly filled plane, or with a warning of a field, did no better than predicting no change, and those with a gap of over 6 eV were about 1.2 eV off. The work and the dipole are unchecked. About a fifth of the library was added after this comparison: most of its magnets, ordered alloys and semimetals, every crystal of over 24 atoms, and those with Pr, Nd or a noble gas.", "properties": {"valence offset": {"bar": "missed, with a mean error in a change of 0.92 eV, against a bar of 0.35 and 1.76 for predicting no change", "least_change_taken_as_resolved": "0.95 eV"}, "conduction offset": {"bar": "missed, with a mean error in a change of 0.70 eV, against a bar of 0.35 and 1.42 for predicting no change", "least_change_taken_as_resolved": "0.95 eV"}}}, "known_limit": "Our DFT code often warns that a k-mesh, which is shifted off Γ, lacks the crystal's symmetry. For 107 bulk crystals with that warning, the HSE06 gaps were within 0.1 eV of VASP's. Its effect on the slabs is untested.", "warnings": ["Nothing tests how far the two crystals would react in time, or whether this interface could be grown. Other faces, endings or oxygen contents can give very different values."], "substrate": {"formula": "GaN", "space_group": "F-43m", "lattice_lengths_A": [4.497, 4.497, 4.497], "face": "(110)", "cells_in_the_ending": 1, "outer_planes_before_relaxing": "GaN, GaN at 1.6 Å", "on_the_relaxed_bare_face": "each element's outermost atom lies at a depth of 0.0 Å for N and 0.2 Å for Ga", "hse06_gap_eV": 3.0, "r2scan_rvv10_gap_without_spin_orbit_coupling_eV": 2.14, "spin_orbit_coupling_included": true, "bare_ionisation_energy_eV": 6.67, "bare_electron_affinity_eV": 3.66}, "film": {"formula": "ZnSnO3", "space_group": "R3c", "lattice_lengths_A": [5.268, 5.268, 13.991], "face": "(11-20)", "cells_in_the_ending": 1, "outer_planes_before_relaxing": "O₃, Zn₂Sn₂ at 1.0 Å, O₃ at 1.9 Å, O₃ at 2.8 Å", "on_the_relaxed_bare_face": "each element's outermost atom lies at a depth of 0.0 Å for O, 0.8 Å for Zn and 1.0 Å for Sn", "note": "The lattice lengths are the unstrained crystal's, and the bare levels the strained film's.", "hse06_gap_eV": 3.15, "r2scan_rvv10_gap_without_spin_orbit_coupling_eV": 1.97, "spin_orbit_coupling_included": true, "bare_ionisation_energy_eV": 8.3, "bare_electron_affinity_eV": 5.16}, "fit": "1 cell of ZnSnO₃(11-20) on 3 of GaN(110), with [1-10-1] along [1-1-2], in 42.9 Å² and 142 atoms; the film is strained by +4.5% and −3.6% in the plane and −0.7% along its normal", "values": {"valence_offset_eV": -1.03, "conduction_offset_eV": -0.89, "work_of_separation_J_per_m2": 3.37, "shortest_distance_across_A": 1.83, "interface_dipole_eV": 0.61, "alignment": "staggered (type II), with the lower conduction edge in ZnSnO₃ and the higher valence edge in GaN"}, "standard_errors": {}, "definitions": {"valence_offset_eV": "The film's valence edge less the substrate's.", "conduction_offset_eV": "The film's conduction edge less the substrate's.", "work_of_separation_J_per_m2": "The energy to part the interface into two relaxed slabs, with the film still strained.", "shortest_distance_across_A": "The shortest distance between an atom of the substrate and one of the film.", "interface_dipole_eV": "How far joining raises the film's levels against the substrate's, from where a common vacuum level puts them."}, "search": ["the learned potential PET-MAD, with D3's dispersion, relaxed 32 placings, and has a work of separation of 3.30 J/m² for this one", "GaN ends, before relaxing and in one cell of its face, in GaN, GaN at 1.6 Å", "ZnSnO₃ ends, before relaxing and in one cell of its face, in O₃, Zn₂Sn₂ at 1.0 Å, O₃ at 1.9 Å, O₃ at 2.8 Å"], "other_endings": [], "bonding": "shortest distance across 1.83 Å (O–Ga, the film's atom first); contacts within 1.17 times their covalent radii and 0.7 Å of both atoms' shortest: O–Ga 7.0 per nm² at 1.83–1.90 Å, Zn–N 2.3 per nm² at 1.98 Å, Sn–N 4.7 per nm² at 2.25–2.34 Å", "structure": {"cell_A": [[3.18, 4.497, 0.0], [-6.359, 4.497, 0.0], [0.0, 0.0, 50.4]], "symbols": "Ga N Ga N Ga N Ga N Ga N Ga N Ga N Ga N Ga N Ga N Ga N Ga N Ga N Ga N Ga N Ga N Ga N Ga N Ga N Ga N Ga N Ga N Ga N Ga N Ga N Ga N Ga N Ga N Ga N Ga N Ga N Ga N Ga N Ga N Ga N Ga N O O O Zn Zn Sn Sn O O O O O O Zn Zn Sn Sn O O O O O O Zn Zn Sn Sn O O O O O O Zn Zn Sn Sn O O O O O O Zn Zn Sn Sn O O O O O O Zn Zn Sn Sn O O O O O O Zn Zn Sn Sn O O O", "substrate_atoms": 72, "positions_from_the_learned_potential_A": [[-1.59, 6.96, 7.27], [-3.18, 3.36, 7.04], [-3.18, 4.51, 8.6], [-1.59, 5.61, 8.64], [-1.59, 6.75, 10.25], [-3.18, 7.88, 10.23], [-3.18, 4.5, 11.82], [-1.59, 5.62, 11.82], [-1.59, 6.74, 13.41], [-3.18, 7.87, 13.41], [-0.0, 4.5, 15.0], [-1.59, 5.62, 15.0], [-1.59, 6.74, 16.59], [-3.18, 3.37, 16.59], [-3.18, 4.5, 18.18], [-1.59, 5.62, 18.18], [-1.59, 6.74, 19.78], [-3.18, 7.87, 19.75], [-3.18, 4.49, 21.32], [-1.59, 5.62, 21.38], [-1.59, 6.73, 23.02], [-3.16, 7.87, 22.91], [-3.21, 4.56, 24.37], [-1.57, 5.54, 24.6], [1.59, 2.47, 7.27], [-3.18, 7.86, 7.04], [0.0, 0.02, 8.6], [-4.77, 5.61, 8.64], [1.59, 2.26, 10.25], [0.0, 3.38, 10.23], [0.0, 0.0, 11.82], [-4.77, 5.62, 11.82], [1.59, 2.25, 13.41], [0.0, 3.37, 13.41], [-3.18, 4.5, 15.0], [-4.77, 5.62, 15.0], [1.59, 2.25, 16.59], [-3.18, 7.87, 16.59], [0.0, 0.0, 18.18], [-4.77, 5.62, 18.18], [-4.77, 6.74, 19.77], [-0.0, 3.36, 19.74], [-6.36, 4.5, 21.33], [-4.76, 5.62, 21.36], [-4.75, 6.77, 22.96], [0.0, 3.33, 22.85], [-0.0, 0.08, 24.42], [-4.78, 5.69, 24.62], [-1.59, 2.47, 7.27], [0.0, 3.36, 7.04], [0.0, 4.51, 8.6], [1.59, 5.61, 8.64], [-1.59, 2.26, 10.25], [-3.18, 3.38, 10.23], [-0.0, 4.5, 11.82], [-1.59, 1.12, 11.82], [-1.59, 2.25, 13.41], [-3.18, 3.37, 13.41], [-3.18, 8.99, 15.0], [1.59, 5.62, 15.0], [-1.59, 2.25, 16.59], [-0.0, 3.37, 16.59], [-0.0, 4.5, 18.18], [-1.59, 1.12, 18.18], [-1.59, 2.24, 19.76], [-3.18, 3.36, 19.75], [-0.0, 4.5, 21.31], [1.59, 5.62, 21.35], [-1.61, 2.26, 22.96], [-3.21, 3.36, 22.89], [0.03, 4.51, 24.34], [1.58, 5.59, 24.49], [0.14, 1.39, 43.36], [-0.24, 5.97, 43.06], [-2.99, 5.99, 43.03], [-1.65, 7.47, 42.34], [-1.56, 1.24, 42.51], [-1.55, 4.71, 42.23], [1.56, 2.21, 42.31], [0.02, 3.58, 41.6], [-3.43, 8.13, 41.58], [-3.17, 3.69, 41.38], [-1.62, 5.94, 40.6], [-5.0, 5.89, 40.48], [-1.54, 1.4, 40.48], [-0.07, 3.05, 39.69], [-3.29, 5.32, 39.69], [-0.07, 0.07, 39.75], [-3.21, 2.34, 39.72], [-4.7, 3.68, 38.98], [-1.81, 3.64, 38.88], [1.59, 3.68, 38.69], [-0.01, 1.43, 38.13], [-0.23, 5.89, 37.93], [-3.11, 5.91, 37.85], [-1.67, 7.57, 37.08], [1.51, 5.32, 37.12], [-1.64, 4.58, 37.09], [1.54, 2.33, 37.11], [0.06, 3.66, 36.35], [-3.41, 8.14, 36.26], [-3.18, 3.68, 36.07], [-1.6, 5.93, 35.51], [-5.0, 5.89, 35.32], [-1.52, 1.42, 35.23], [-0.08, 3.08, 34.46], [-3.26, 5.32, 34.5], [-0.05, 0.08, 34.47], [-3.23, 2.33, 34.49], [-4.71, 3.66, 33.74], [-1.82, 3.64, 33.65], [1.58, 3.68, 33.46], [-0.01, 1.43, 32.9], [-0.23, 5.89, 32.7], [-3.11, 5.91, 32.62], [-1.67, 7.57, 31.85], [1.51, 5.32, 31.89], [-1.64, 4.58, 31.86], [1.54, 2.33, 31.88], [0.06, 3.66, 31.12], [-3.41, 8.14, 31.03], [-3.18, 3.68, 30.86], [-1.6, 5.91, 30.26], [-5.07, 5.88, 30.1], [-1.53, 1.37, 30.0], [0.01, 3.04, 29.25], [-3.32, 5.35, 29.34], [3.09, 4.55, 29.18], [-3.19, 2.33, 29.31], [-4.66, 3.68, 28.58], [-1.73, 3.57, 28.45], [1.62, 3.53, 28.24], [0.02, 1.36, 27.54], [-0.14, 5.9, 27.48], [-3.09, 5.89, 27.46], [-1.56, 7.61, 26.72], [-1.62, 1.68, 26.39], [-1.59, 4.68, 26.78], [1.62, 2.32, 26.57], [-0.08, 3.47, 25.92], [-3.22, 7.97, 25.87], [-3.01, 3.49, 25.89]], "relaxed_positions_A": [[-1.59, 6.96, 7.27], [-3.18, 3.36, 7.04], [-3.18, 4.51, 8.6], [-1.59, 5.61, 8.64], [-1.59, 6.75, 10.25], [-3.18, 7.88, 10.23], [-3.18, 4.5, 11.82], [-1.59, 5.62, 11.82], [-1.59, 6.74, 13.41], [-3.18, 7.87, 13.41], [0.0, 4.5, 15.0], [-1.59, 5.62, 15.0], [-1.59, 6.74, 16.59], [-3.18, 3.37, 16.59], [-3.18, 4.5, 18.18], [-1.59, 5.62, 18.18], [-1.59, 6.74, 19.78], [-3.18, 7.87, 19.76], [-3.18, 4.49, 21.32], [-1.59, 5.62, 21.38], [-1.59, 6.73, 23.02], [-3.16, 7.87, 22.91], [-3.21, 4.57, 24.37], [-1.57, 5.54, 24.61], [1.59, 2.47, 7.27], [-3.18, 7.86, 7.04], [0.0, 0.02, 8.6], [-4.77, 5.61, 8.64], [1.59, 2.26, 10.25], [0.0, 3.38, 10.23], [0.0, 0.0, 11.82], [-4.77, 5.62, 11.82], [1.59, 2.25, 13.41], [0.0, 3.37, 13.41], [-3.18, 4.5, 15.0], [-4.77, 5.62, 15.0], [1.59, 2.25, 16.59], [-3.18, 7.87, 16.59], [0.0, 0.0, 18.18], [-4.77, 5.62, 18.18], [-4.77, 6.75, 19.77], [-0.0, 3.36, 19.75], [-6.36, 4.5, 21.34], [-4.76, 5.62, 21.37], [-4.75, 6.77, 22.96], [0.0, 3.33, 22.86], [-0.0, 0.09, 24.42], [-4.78, 5.69, 24.63], [-1.59, 2.47, 7.27], [0.0, 3.36, 7.04], [0.0, 4.51, 8.6], [1.59, 5.61, 8.64], [-1.59, 2.26, 10.25], [-3.18, 3.38, 10.23], [0.0, 4.5, 11.82], [-1.59, 1.12, 11.82], [-1.59, 2.25, 13.41], [-3.18, 3.37, 13.41], [-3.18, 8.99, 15.0], [1.59, 5.62, 15.0], [-1.59, 2.25, 16.59], [0.0, 3.37, 16.59], [0.0, 4.5, 18.18], [-1.59, 1.12, 18.18], [-1.59, 2.24, 19.76], [-3.18, 3.37, 19.75], [-0.0, 4.5, 21.31], [1.59, 5.62, 21.35], [-1.6, 2.26, 22.96], [-3.21, 3.36, 22.9], [0.03, 4.51, 24.34], [1.58, 5.6, 24.49], [0.14, 1.39, 43.36], [-0.24, 5.97, 43.07], [-3.0, 5.99, 43.04], [-1.65, 7.47, 42.34], [-1.56, 1.24, 42.51], [-1.55, 4.71, 42.23], [1.56, 2.21, 42.31], [0.02, 3.58, 41.6], [-3.43, 8.12, 41.58], [-3.17, 3.69, 41.38], [-1.62, 5.94, 40.61], [-5.01, 5.89, 40.48], [-1.54, 1.4, 40.49], [-0.07, 3.05, 39.69], [-3.29, 5.31, 39.7], [-0.08, 0.06, 39.75], [-3.21, 2.34, 39.72], [-4.71, 3.68, 38.98], [-1.82, 3.64, 38.88], [1.58, 3.67, 38.7], [-0.01, 1.43, 38.13], [-0.23, 5.89, 37.94], [-3.12, 5.91, 37.85], [-1.67, 7.57, 37.08], [1.51, 5.32, 37.12], [-1.64, 4.57, 37.09], [1.54, 2.33, 37.11], [0.06, 3.66, 36.36], [-3.41, 8.14, 36.27], [-3.19, 3.68, 36.08], [-1.6, 5.93, 35.52], [-5.0, 5.89, 35.32], [-1.53, 1.41, 35.24], [-0.08, 3.07, 34.47], [-3.26, 5.32, 34.51], [-0.05, 0.08, 34.48], [-3.23, 2.33, 34.5], [-4.71, 3.66, 33.74], [-1.82, 3.64, 33.65], [1.58, 3.68, 33.46], [-0.01, 1.43, 32.9], [-0.23, 5.89, 32.71], [-3.12, 5.91, 32.62], [-1.67, 7.57, 31.85], [1.51, 5.32, 31.89], [-1.64, 4.57, 31.86], [1.54, 2.33, 31.88], [0.06, 3.66, 31.13], [-3.41, 8.14, 31.03], [-3.18, 3.68, 30.87], [-1.59, 5.91, 30.27], [-5.06, 5.87, 30.11], [-1.54, 1.37, 30.0], [0.01, 3.05, 29.25], [-3.32, 5.36, 29.35], [3.09, 4.55, 29.19], [-3.19, 2.33, 29.31], [-4.66, 3.67, 28.58], [-1.73, 3.57, 28.46], [1.63, 3.52, 28.26], [0.03, 1.37, 27.55], [-0.15, 5.91, 27.49], [-3.09, 5.88, 27.46], [-1.55, 7.61, 26.72], [-1.62, 1.68, 26.39], [-1.59, 4.68, 26.78], [1.61, 2.32, 26.57], [-0.08, 3.47, 25.93], [-3.22, 7.97, 25.87], [-3.01, 3.49, 25.89]], "largest_force_eV_per_A": 0.052}, "run_times": ["structure search with the learned potential PET-MAD and D3 (142 atoms): 305 s on 16 vCPUs (AMD EPYC).", "r²SCAN+rVV10 potentials and edges of a bulk crystal in our DFT code, 2 runs (2 to 10 atoms): 6 to 10 s each on 16 vCPUs (AMD EPYC).", "HSE06 band edges of a bulk crystal in our DFT code, 2 runs (2 to 10 atoms): 4 to 19 s each on 16 vCPUs (AMD EPYC).", "r²SCAN+rVV10 relaxation of a slab in our DFT code, 3 runs (70 to 142 atoms): 43 to 276 s each on 16 vCPUs (AMD EPYC, Intel Xeon).", "r²SCAN+rVV10 single point of a slab in our DFT code, 3 runs (70 to 142 atoms): 27 to 172 s each on 16 vCPUs (AMD EPYC)."]}